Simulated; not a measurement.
{"formula": "Y2MnO2Se2", "space_group": "Cmc2_1", "property": "magnetic ground state among collinear orders", "method": {"name": "r²SCAN", "program": "dft", "known_error": "On insulators without a U in our tests, it told rightly whether a magnet has a net moment or is an antiferromagnet in 124 of 135, missed measured ordered moments by 0.4 μB on average, and gave an order to 9 of 22 that really have none. Its competing phases and elements may have used any of our builds. Put on one zero, their energies agreed within 0.13 meV per atom in nine of ten, but about one magnetic run in fifty ended in another state."}, "notes": ["The moments are spins alone, and a site's is that within a sphere whose radius is about 0.4 of its atom's shortest bond.", "A label such as Mn1 counts that element's sites, in the structure's order."], "caution": "Some of these results are doubtful; see the notes after them.", "structure": {"cell": {"a": 3.815, "b": 15.954, "c": 16.955}, "sites": [["Y", "4a", 0, 0.0788, 0], ["Y", "4a", 0, 0.0792, 0.3333], ["Y", "4a", 0, 0.2321, 0.5031], ["Y", "4a", 0, 0.2357, 0.8299], ["Mn", "4a", 0, 0.3632, 0.6657], ["Mn", "4a", 0, 0.4145, 0.1919], ["O", "4a", 0, 0.2109, 0.96], ["O", "4a", 0, 0.2105, 0.372], ["O", "4a", 0, 0.3691, 0.7832], ["O", "4a", 0, 0.3685, 0.548], ["Se", "4a", 0, 0.012, 0.1644], ["Se", "4a", 0, 0.2632, 0.1635], ["Se", "4a", 0, 0.4189, 0.3435], ["Se", "4a", 0, 0.4237, 0.9811]], "relaxed_in": "r²SCAN", "starting_structure": "a guess, made by putting other elements into another crystal's structure, and relaxing or resizing it with learned potentials"}, "values": {"magnetic_order": "antiferromagnetic", "kind_of_order_is_decided_in_this_method": true, "net_moment_μB_per_formula_unit": 0.0, "site_moments_μB": {"Mn1": [3.84, -3.84], "Mn2": [4.14, -4.14], "O3": [0.03, -0.03], "O4": [0.03, -0.03], "Se3": [0.03, -0.03]}, "list_of_orders": [{"order": "spins opposed in all of the Mn1–Mn2 pairs at 3.63 Å, none of the Mn1–Mn1 pairs at 3.82 Å, all of the Mn1–Mn2 pairs at 4.82 Å, all at 5.27 Å and all at 8.11 Å", "energy_meV_per_magnetic_atom": -96}, {"order": "the ground state's order (spins opposed in all of the Mn1–Mn2 pairs at 3.63 Å, none of the Mn1–Mn1 pairs at 3.82 Å, all of the Mn1–Mn2 pairs at 4.82 Å, all at 5.27 Å and none at 8.11 Å)", "energy_meV_per_magnetic_atom": -96}, {"order": "spins opposed in none of the Mn1–Mn2 pairs at 3.63 Å, all of the Mn1–Mn1 pairs at 3.82 Å, half of the Mn1–Mn2 pairs at 4.82 Å, all at 5.27 Å and all at 8.11 Å", "energy_meV_per_magnetic_atom": -85}, {"order": "parallel spins", "energy_meV_per_magnetic_atom": 0}]}, "ground_state": {"method": "r²SCAN", "program": "dft", "energy_above_hull_meV_per_atom": 58}, "notes_on_the_results": {"notes": ["By their coarse meshes of k-points, the list's energies can be several meV off.", "Another structure of this formula, one built by analogy with a form of Ce₂MnO₂Se₂, in space group P-4m2, lies 40 meV per atom below the crystal.", "Spins are opposed in all of the Mn1–Mn2 pairs at 3.58 Å and in none of the Mn1–Mn1 pairs at 3.82 Å. The pairs that Se bridges at over 140° are Mn–Se–Mn at 5.23 Å (167°), all opposed.", "This is the lowest state found from 13 collinear starts. The list's distances and energies, per Mn, are from rougher runs with fewer k-points, on the structure relaxed from parallel spins. With the two compared states relaxed and with the full k-points, this state lies 102 meV per Mn below parallel spins. The list leaves out further states, from −84 up.", "Without a U, the gap in r²SCAN of a compound with moments on an open d shell can be several times too narrow."]}}